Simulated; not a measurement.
{"formula": "BaPt2S4", "space_group": "P2_1/m", "property": "phonon spectrum", "method": {"name": "harmonic phonons by finite displacements in r²SCAN", "program": "The DFT code for the forces and phonopy 4.13 for the interpolation, with our own scripts for the force constants and sums", "known_error": "In our tests of r²SCAN on insulators without moments, the highest optical frequency at Γ, without any longitudinal shift, was typically 1.3% from the measured one (91 crystals) and the entropy at 298 K 1.2% (62), with nine in ten within about 6 and 4%, but one soft polar mode was 30% too low."}, "notes": ["The force constants are from frozen waves at 8 distinct wavevectors, on a superlattice that is at least 13 Å across.", "The LO–TO splitting is from Born charges and ε∞ found by perturbation theory with r²SCAN.", "The optical frequencies at Γ are without the shift of the longitudinal modes.", "The sums over the modes are given whether or not the crystal survives to each temperature, and leave out anharmonicity and thermal expansion.", "An instability between the calculated wavevectors could be missed, as could a weak one to a uniform strain.", "The Debye temperature is that of a Debye spectrum with the same mean frequency, and can lie far from the usual one, which rests on the sound waves.", "The dispersion's lines are in the reciprocal axes of the conventional cell, and run from Γ up to the wave that doubles the primitive cell. A point with * is interpolated, which is least sure for the lowest branches, and can make a real mode imaginary. At ζ = 0 the longitudinal modes have their shift for that direction.", "Wavevectors q are in the reciprocal axes of the conventional cell.", "The values leave out spin–orbit coupling.", "The remaining notes are on the crystal's structure and ground state.", "The gap in r²SCAN is typically 20 to 30% too narrow, by our tests."], "values": {"has_imaginary_modes": false, "highest_frequency_cm-1": 475, "optical_frequencies_at_gamma_cm-1": [52, 54, 64, 67, 79, 79, 82, 85, 91, 93, 104, 121, 124, 131, 133, 141, 146, 151, 180, 182, 213, 262, 265, 284, 303, 308, 329, 330, 330, 331, 350, 352, 368, 369, 387, 389, 404, 468, 469], "highest_longitudinal_frequency_at_gamma_cm-1": 475, "frequencies_at_zone_boundary_cm-1": {"q = (0, 0, 1/2)": [28, 35, 47, 48, 54, 64, 65, 77, 78, 83, 85, 94, 96, 105, 122, 125, 133, 135, 135, 147, 158, 180, 183, 209, 262, 263, 284, 302, 308, 328, 330, 330, 333, 351, 352, 367, 368, 388, 391, 403, 470, 472], "q = (1/2, 0, 1/2)": [35, 46, 51, 51, 62, 66, 66, 69, 71, 85, 88, 91, 101, 110, 112, 113, 132, 136, 144, 151, 158, 182, 183, 214, 251, 269, 290, 304, 309, 323, 331, 332, 345, 350, 364, 368, 372, 375, 386, 394, 469, 470], "q = (0, 1/2, 0)": [40, 40, 54, 54, 65, 65, 68, 68, 84, 84, 88, 88, 91, 91, 123, 123, 138, 138, 141, 141, 154, 154, 204, 204, 277, 277, 281, 281, 313, 313, 335, 335, 338, 338, 364, 364, 370, 370, 406, 406, 469, 469], "q = (1/2, 0, 0)": [42, 43, 53, 61, 61, 62, 69, 75, 77, 84, 89, 92, 95, 108, 109, 112, 139, 142, 142, 152, 153, 182, 183, 207, 250, 270, 286, 304, 311, 323, 331, 332, 345, 349, 363, 370, 371, 376, 385, 394, 470, 473], "q = (0, 1/2, 1/2)": [47, 47, 50, 50, 66, 66, 70, 70, 80, 80, 88, 88, 95, 95, 127, 127, 137, 137, 141, 141, 154, 154, 200, 200, 276, 276, 280, 280, 312, 312, 335, 335, 339, 339, 362, 362, 370, 370, 406, 406, 471, 471], "q = (1/2, 1/2, 0)": [47, 47, 53, 53, 70, 70, 80, 80, 83, 83, 88, 88, 99, 99, 126, 126, 134, 134, 139, 139, 156, 156, 202, 202, 266, 266, 288, 288, 316, 316, 332, 332, 351, 351, 356, 356, 380, 380, 394, 394, 470, 470], "q = (1/2, 1/2, 1/2)": [48, 48, 56, 56, 66, 66, 78, 78, 83, 83, 91, 91, 98, 98, 126, 126, 135, 135, 136, 136, 154, 154, 203, 203, 268, 268, 288, 288, 315, 315, 331, 331, 351, 351, 356, 356, 379, 379, 393, 393, 469, 469]}, "dispersion_cm-1": {"(ζ, 0, 0)": {"ζ = 0": [0, 0, 0, 52, 64, 66, 67, 79, 80, 82, 85, 91, 93, 104, 122, 124, 133, 136, 141, 149, 151, 180, 182, 213, 261, 265, 284, 303, 308, 329, 330, 331, 331, 350, 352, 368, 370, 387, 389, 404, 468, 473], "ζ = 1/4*": [25, 26, 44, 55, 62, 65, 65, 78, 82, 83, 85, 90, 91, 108, 112, 129, 132, 141, 144, 146, 152, 181, 183, 210, 254, 267, 295, 295, 310, 326, 331, 331, 335, 355, 355, 366, 372, 383, 386, 400, 469, 473], "ζ = 1/2": [42, 43, 53, 61, 61, 62, 69, 75, 77, 84, 89, 92, 95, 108, 109, 112, 139, 142, 142, 152, 153, 182, 183, 207, 250, 270, 286, 304, 311, 323, 331, 332, 345, 349, 363, 370, 371, 376, 385, 394, 470, 473]}, "(0, ζ, 0)": {"ζ = 0": [0, 0, 0, 54, 61, 64, 67, 79, 79, 84, 85, 91, 97, 104, 121, 124, 131, 133, 141, 146, 159, 180, 182, 213, 262, 265, 284, 303, 308, 329, 330, 330, 331, 350, 353, 369, 369, 387, 389, 404, 468, 469], "ζ = 1/4*": [19, 27, 45, 57, 57, 68, 68, 70, 80, 82, 89, 90, 93, 107, 113, 125, 128, 136, 145, 147, 157, 168, 191, 211, 267, 269, 282, 295, 308, 322, 333, 333, 335, 343, 359, 367, 369, 375, 400, 406, 468, 469], "ζ = 1/2": [40, 40, 54, 54, 65, 65, 68, 68, 84, 84, 88, 88, 91, 91, 123, 123, 138, 138, 141, 141, 154, 154, 204, 204, 277, 277, 281, 281, 313, 313, 335, 335, 338, 338, 364, 364, 370, 370, 406, 406, 469, 469]}, "(0, 0, ζ)": {"ζ = 0": [0, 0, 0, 52, 58, 64, 67, 79, 80, 82, 85, 93, 104, 111, 121, 124, 133, 133, 141, 146, 151, 180, 182, 214, 261, 265, 284, 303, 308, 329, 330, 331, 331, 350, 352, 368, 369, 387, 390, 404, 468, 472], "ζ = 1/4*": [18, 23, 37, 50, 53, 64, 65, 77, 80, 83, 85, 94, 103, 105, 121, 125, 133, 135, 136, 147, 155, 180, 183, 211, 262, 264, 284, 303, 308, 328, 330, 331, 333, 350, 352, 368, 368, 388, 390, 403, 469, 472], "ζ = 1/2": [28, 35, 47, 48, 54, 64, 65, 77, 78, 83, 85, 94, 96, 105, 122, 125, 133, 135, 135, 147, 158, 180, 183, 209, 262, 263, 284, 302, 308, 328, 330, 330, 333, 351, 352, 367, 368, 388, 391, 403, 470, 472]}}, "density_of_states": {"bin_width_cm-1": 25, "percent_of_modes": [1, 5, 12, 13, 5, 11, 5, 3, 3, 0, 5, 4, 5, 9, 8, 5, 2, 0, 5]}, "mean_frequency_cm-1": 210, "mean_frequency_by_element_cm-1": {"Ba": 70, "Pt": 123, "S": 288}, "debye_temperature_of_the_mean_frequency_K": 403, "widest_gap_cm-1": 61, "branch_groups": [{"branches": 24, "range_cm-1": [0, 214], "kinetic_energy_percent": {"Pt": 45, "S": 30, "Ba": 25}}, {"branches": 16, "range_cm-1": [250, 407], "kinetic_energy_percent": {"S": 93}}, {"branches": 2, "range_cm-1": [468, 475], "kinetic_energy_percent": {"S": 100}}], "zero_point_energy_meV_per_atom": 39.0, "vibrational_free_energy_meV_per_atom": {"50 K": 38, "100 K": 34, "200 K": 15, "298 K": -13, "600 K": -142, "1000 K": -372}, "vibrational_entropy_J_per_K_mol_atoms": {"50 K": 4.7, "100 K": 11.9, "200 K": 23.7, "298 K": 32.1, "600 K": 48.6, "1000 K": 61.1}, "isochoric_heat_capacity_J_per_K_mol_atoms": {"50 K": 7.6, "100 K": 13.6, "200 K": 20.0, "298 K": 22.3, "600 K": 24.2, "1000 K": 24.7}, "isochoric_specific_heat_at_298_K_J_per_g_K": 0.239, "mean_on_site_force_constant_N_per_m": {"Ba": 45, "Pt": 244, "S": 181}, "rms_displacement_along_one_axis_at_298_K_Å": {"Ba": 0.123, "Pt": 0.085, "S": 0.099}, "rms_displacement_along_one_axis_at_0_K_Å": {"Ba": 0.044, "Pt": 0.031, "S": 0.05}, "rms_displacement_by_axis_at_298_K_Å": {"Ba": {"a": 0.123, "b": 0.13, "c": 0.107}, "Pt": {"a": 0.076, "b": 0.077, "c": 0.098}, "S": {"a": 0.095, "b": 0.097, "c": 0.103}}}, "structure": {"cell": {"a": 6.868, "b": 6.919, "c": 7.087, "beta": 109.72}, "sites": [["Ba", "2e", 0.2799, 0.25, 0.4939], ["Pt", "2a", 0, 0, 0], ["Pt", "2e", 0.5094, 0.25, 0.005], ["S", "2e", 0.0162, 0.25, 0.7861], ["S", "2e", 0.7877, 0.25, 0.5028], ["S", "4f", 0.3605, 0.0037, 0.1334]], "relaxed_in": "r²SCAN", "starting_structure": "a guess, made by putting other elements into another crystal's structure, and relaxing or resizing it with learned potentials"}, "ground_state": {"method": "r²SCAN", "program": "dft", "energy_above_hull_meV_per_atom": 0, "magnetic_order": "none"}, "notes_on_the_results": {"notes": ["The zone's boundary is listed only where a wave doubles the cell. The softest mode there has 79% of its kinetic energy on Pt and 20% on S, and moves the atoms mostly along b."]}, "run_times": {"this_property": ["r²SCAN single point (14 atoms, 96 k-points): 25 s on 4 vCPUs (AMD EPYC).", "r²SCAN single point, 114 runs: from 8 s (14 atoms, 96 k-points) to 69 s (28 atoms, 48 k-points) on 16 vCPUs, summing to 44 min.", "r²SCAN DFPT permittivity and Born charges with their ground state (14 atoms, 48 k-points, further k-points of its own for the field's response): 57 s on 16 vCPUs (AMD EPYC).", "phonopy, phonon spectrum and thermal properties from given force constants (14 atoms): 4 s on 4 vCPUs (AMD EPYC).", "phonopy, phonon density of states from given force constants (14 atoms): 2 s on 4 vCPUs (AMD EPYC).", "phonopy, phonon dispersion from given force constants (14 atoms): 2 s on 4 vCPUs (AMD EPYC).", "Together these used 12 vCPU-hours."]}}